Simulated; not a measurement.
{"series": "The cleavage of zinc-blende crystals on (1 1 0)", "what_changes": "the crystal", "about": "These values are gathered from the members' own records, and the series may have further members that aren't given here. A pair of members is compared in the methods that have both. The methods disagree on it if two put it in opposite orders, each by more than any stated margin, and it's otherwise too close to tell if one is within that margin. Signs are counted likewise. A percentage is null where the mean size is within the margin. Agreement between methods doesn't show that they're right.", "quantities": [{"quantity": "the lowest relaxed work of separation, in J/m²"}, {"quantity": "the rigid work of separation, in J/m²"}, {"quantity": "the peak of the rigid traction, in GPa", "methods_and_checks": ["The work of separation is the energy to part the crystal at a cut, per unit area, and so is the sum of the two new faces' energies. The rigid one moves the two sides apart with no atom relaxed, and the traction is its slope with the opening. r²SCAN relaxed a member in VASP 6.6.1 (a patched build), and any other functional is a single point on its structures, strained to its own lattice but for HSE06 and r²SCAN+rVV10. On the cases calculated so far, the main method missed its check against published measurements, most of them taken from abstracts or at second hand: Griffith's toughness was off by 31% (0.18 MPa√m) at the median of 37 measured planes of brittle crystals, and too low in 25, and the order was right in 92% of the pairs whose measurements differ by over 30%. The plane of lowest toughness was one that is seen to cleave most readily in 36 of 47 crystals."], "agreement": {"margin": 0.3, "all methods": {"on_each_pair's_order": {"agree": 245, "disagree": 2, "too_close_to_tell": 6}}, "PBEsol against r2SCAN": {"on_each_pair's_order": {"agree": 245, "disagree": 2, "too_close_to_tell": 6}, "mean_difference": -0.265, "mean_absolute_difference_as_percent_of_the_mean_size": 2.5}, "r2SCAN+rVV10 against r2SCAN": {"on_each_pair's_order": {"agree": 250, "disagree": 0, "too_close_to_tell": 3}, "mean_difference": 0.705, "mean_absolute_difference_as_percent_of_the_mean_size": 3.0}}}, {"quantity": "Griffith's toughness at its least, in MPa√m"}]}